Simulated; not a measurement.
{"formula": "AgAtCl5", "space_group": "P-1", "property": "magnetic ground state among collinear orders", "method": {"name": "r²SCAN+rVV10", "program": "dft", "known_error": "On insulators without a U in our tests, it told rightly whether a magnet has a net moment or is an antiferromagnet in 124 of 135, missed measured ordered moments by 0.4 μB on average, and gave an order to 9 of 22 that really have none."}, "notes": ["The moments are spins alone, and a site's is that within a sphere whose radius is about 0.4 of its atom's shortest bond.", "A label such as Ag1 counts that element's sites, in the structure's order.", "The values with spin–orbit coupling rest on a further run, with no atom moved and the spins started along c. All the others leave it out.", "Nearly all the compounds of At from which the hull is built are copies of like elements' compounds, so a missing competing phase is likelier than usual.", "Spin–orbit coupling, left out unless a result names it, is strong in At. In our r²SCAN tests it raised four astatides' formation energies by 0.2 eV per At atom, lowered KAtF₄'s by as much, and narrowed the astatides' gaps by up to 0.9 eV.", "The ground state's two gaps alone don't show whether spin–orbit coupling has inverted the bands."], "caution": "Some of these results are doubtful; see the notes after them.", "values": {"magnetic_order": "ferrimagnetic", "kind_of_order_is_decided_in_this_method": true, "net_moment_μB_per_formula_unit": 0.0, "site_moments_μB": {"Ag1": 0.22, "Ag2": -0.22, "Cl4": -0.07, "Cl5": 0.07}, "with_spin_orbit": {"sizes_of_spin_moments_μB": {"Ag": 0.19}}, "without_it_on_the_same_k_points": {"sizes_of_spin_moments_μB": {"Ag": 0.2}}, "list_of_orders": [{"order": "the ground state's order (spins opposed in all of the Ag1–Ag2 pairs at 4.58 Å, all at 6.98 Å and all at 7.67 Å)", "energy_meV_per_magnetic_atom": -13.8}, {"order": "spins opposed in all of the Ag1–Ag2 pairs at 4.58 Å, none at 6.98 Å and all at 7.67 Å", "energy_meV_per_magnetic_atom": -8.4}, {"order": "spins opposed in all of the Ag1–Ag2 pairs at 4.58 Å, none at 6.98 Å and none at 7.67 Å", "energy_meV_per_magnetic_atom": -7.9}, {"order": "spins opposed in all of the Ag1–Ag2 pairs at 4.58 Å, all at 6.98 Å and none at 7.67 Å", "energy_meV_per_magnetic_atom": -7.7}, {"order": "no moments", "energy_meV_per_magnetic_atom": 0}]}, "structure": {"cell": {"a": 7.851, "b": 8.297, "c": 8.395, "alpha": 113.77, "beta": 109.95, "gamma": 91.01}, "sites": [["Ag", "1a", 0, 0, 0], ["Ag", "1g", 0, 0.5, 0.5], ["At", "2i", 0.2642, 0.4979, 0.1502], ["Cl", "2i", 0.0281, 0.8136, 0.7043], ["Cl", "2i", 0.2287, 0.8162, 0.2124], ["Cl", "2i", 0.2321, 0.4155, 0.8158], ["Cl", "2i", 0.3022, 0.5809, 0.5031], ["Cl", "2i", 0.3091, 0.1656, 0.0959]], "relaxed_in": "r²SCAN+rVV10", "starting_structure": "a guess, made by putting other elements into another crystal's structure, with its cell estimated from like compounds, by learned potentials and a fit to DFT's volumes"}, "ground_state": {"method": "r²SCAN+rVV10", "program": "dft", "energy_above_hull_meV_per_atom": 40}, "notes_on_the_results": {"notes": ["By their coarse meshes of k-points, the list's energies can be several meV off.", "Spins are opposed in all of the Ag1–Ag2 pairs at 4.56 Å.", "This is the lowest state found from ten collinear starts. The list's distances and energies, per Ag, are from rougher runs with fewer k-points, on the structure relaxed from parallel spins. With the two compared states relaxed and with the full k-points, this state lies 7.9 meV per Ag below the state without moments.", "In r²SCAN+rVV10, a gap as narrow as this crystal's is often half the real one, or less."]}}